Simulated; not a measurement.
{"title": "Diffusion of Li through Ta₂C, as an interstitial", "series": ["Guests in Ta₂C, between the sites", "Li in conducting carbides, between the sites"], "method": "Plane-wave PAW DFT in our DFT code, in a neutral periodic cell of the ideal crystal, of fixed size, at 0 K, with no zero-point energy or spin–orbit coupling. The learned potential PET-OMat-S 1.0 proposed starting structures, and gives none of the values. r²SCAN relaxed them with quicker settings: a 2×2×2 k-mesh, a smearing of 0.2 eV, coarser grids, larger cores for a host's late metals, and plane waves that fade out around 390 eV. r²SCAN's energies are single points at those structures, on a 6×6×6 mesh (interpolated from a coarser one) with that cutoff at 390 eV and a search for lower electronic and magnetic states, and are extrapolated from a smearing of 0.1 eV to none. PBEsol, RPBE and optB86b-vdW gave single points on the coarse mesh, with spin only where r²SCAN has moments and with those structures stretched to each one's own lattice, and take r²SCAN's correction for the mesh. Tantalum has 13 valence electrons.", "search": "The potential found 11 forms and tried 65 paths between them. r²SCAN then made 16 relaxations, screened the saddles that could matter by single points, and made 5 climbing-image elastic bands, from bent starts. No saddle's vibrations were calculated. The search lets the guest push out a host atom that stays near, but adds no other defect to the ideal crystal. This is diffusion through the perfect lattice, while in a real film grain boundaries are often much faster.", "definitions": "The migration barrier is the highest saddle of the lowest path found on which the guest can travel without end, over the defect's lowest form. The highest saddle over the guest's own element is the solution energy plus the barrier. The guest comes from body-centred cubic Li. The host's formation energy takes its carbon from diamond. A relaxation volume is by how much the defect would swell the crystal at a fixed shape (which the bulk modulus also assumes), and directions are on the conventional cell's three axes.", "known_errors": "Interstitials' barriers in compounds haven't been checked against measurements. In tests, a final mesh 1.6 times as dense moved 9 barriers by 0.01 eV on average (0.4% of their size, and 0.03 eV at most), and 21 vacancies' formation energies by 0.03 eV on average (1.4% of their size, and 0.13 eV at most). Cells of twice the size moved 14 barriers by 0.09 eV on average (3.0% of their size, and 0.39 eV at most), and 12 vacancies' formation energies by 0.07 eV on average (2.3% of their size, and 0.29 eV at most). VASP in our DFT code's place moved 7 barriers by 0.01 eV on average (0.3% of their size, and 0.02 eV at most), and 4 vacancies' formation energies by 0.01 eV on average (0.3% of their size, and 0.02 eV at most). The search can miss a lower path or form. Of 53 routes that a test searched again, twice as hard and with other potentials, 4 ended with a saddle or a resting form over 0.1 eV lower, and 2 with one that much higher, by up to 23% of the barrier. ", "host": {"name": "Ta₂C", "structure": "anti-CdI₂ type", "space_group": "P-3m1 (164)", "r²SCAN lattice constants, Å": [3.11, 3.11, 4.942], "r²SCAN bulk modulus, GPa": 270, "supercell": "108 sites, at least 11.85 Å from their images", "formation energy, eV per atom": {"r²SCAN": -0.73, "PBEsol": -0.67, "RPBE": -0.66, "optB86b-vdW": -0.66}, "r²SCAN mean Bader charges, e": {"Ta": 1.0, "C": -2.01}, "r²SCAN chemical potentials, in eV from the pure elements'": {"Ta-rich": {"Ta": 0.0, "C": -2.19}, "C-rich": {"Ta": -1.1, "C": 0.0}}}, "values": {"migration barrier, eV": {"r²SCAN": 2.55, "PBEsol": 2.62, "RPBE": 2.54, "optB86b-vdW": 2.53}, "solution energy, eV": {"r²SCAN": 3.72, "PBEsol": 3.49, "RPBE": 3.57, "optB86b-vdW": 3.52}, "highest saddle over the guest's own element, eV": {"r²SCAN": 6.28, "PBEsol": 6.11, "RPBE": 6.11, "optB86b-vdW": 6.05}, "directions": "That barrier is for travel within the (0 0 1) plane or any equivalent.", "migration barrier in all three dimensions (an upper bound), eV": {"r²SCAN": 3.48, "PBEsol": 3.55, "RPBE": 3.45, "optB86b-vdW": 3.41}, "agreement": "r²SCAN, PBEsol, RPBE and optB86b-vdW put the migration barrier from 2.53 to 2.62 eV, a spread of 4% of r²SCAN's value."}, "rates": {"about": "Each is log₁₀ of a rate in s⁻¹, as ν exp(−E/kT) with that functional's energy. ν is 17 THz, the frequency in a sine-shaped well of the limiting hop's r²SCAN height, length and mass. That leaves out the entropy and the number of equivalent hops, which can add two or more decades, and an error of 0.1 eV is 0.75 decades at 400 °C.", "one interstitial's passages over the highest saddle": {"100 °C": {"r²SCAN": -21.2, "PBEsol": -22.2, "RPBE": -21.1, "optB86b-vdW": -20.9}, "400 °C": {"r²SCAN": -5.9, "PBEsol": -6.4, "RPBE": -5.8, "optB86b-vdW": -5.7}, "800 °C": {"r²SCAN": 1.2, "PBEsol": 0.9, "RPBE": 1.3, "optB86b-vdW": 1.4}}}, "the lowest form, in r²SCAN": {"form": "The guest lies off the sites, 2.17 Å from the nearest.", "guest's nearest atoms' distances, Å": {"Ta": [2.29, 2.3, 2.3, 2.3, 2.3, 2.3], "C": [2.43, 2.43]}, "guest's Bader charge, e": 0.74, "guest's Bader volume, Å³": 2.2, "guest's moment, μB": 0.0, "relaxation volume, Å³": 9.0, "atoms around the guest (x y z from it, Å)": "Ta 1.64 0.95 1.29; Ta -1.64 0.95 1.29; Ta 0.00 -1.90 1.29; Ta 1.64 -0.95 -1.29; Ta -1.64 -0.95 -1.29; Ta 0.00 1.90 -1.29; C 0.00 0.00 2.43; C 0.00 0.00 -2.43"}, "the highest saddle, in r²SCAN": {"on a hop in which": "the guest moves 2.43 Å", "guest's nearest atoms' distances, Å": {"C": [1.86], "Ta": [2.01, 2.01, 2.39]}, "guest's Bader charge, e": 0.74, "guest's Bader volume, Å³": 2.2, "guest's moment, μB": 0.0, "relaxation volume, Å³": 10.4, "atoms around the guest (x y z from it, Å)": "C 0.00 1.28 -1.35; Ta -1.97 0.41 -0.05; Ta 1.97 0.41 -0.05; Ta 0.00 -2.39 -0.06; C -1.56 -1.40 -1.29; C 1.57 -1.40 -1.29; Ta 0.00 -0.56 2.42; Ta 0.00 -0.51 -2.55; Ta 0.00 2.99 -0.09"}, "path": {"about": "Energies here are r²SCAN's with the quicker settings, over form A, which is the lowest with the final ones. These hops can be repeated without end, and each round advances the guest by 2.69 Å along [2 1 0] on average.", "forms": {"A": {"energy, eV": 0.0, "form": "The guest lies off the sites, 2.17 Å from the nearest."}, "B": {"energy, eV": 2.05, "form": "The guest lies off the sites, 1.84 Å from the nearest."}}, "hops": [{"from": "A", "to": "B", "in which": "the guest moves 2.43 Å", "top, eV": 2.56}, {"from": "B", "to": "A", "in which": "the guest moves 2.43 Å", "top, eV": 2.56}]}, "run_times": ["r²SCAN relaxation of the perfect supercell, in our DFT code (108 atoms): 64 s on 16 vCPUs (AMD EPYC).", "r²SCAN single points at the full cutoff, on the fine mesh with a search for lower electronic states, and on the coarse mesh, in our DFT code, 4 runs (108 to 109 atoms): 468 to 1,039 s each on 16 vCPUs (AMD EPYC, Intel Xeon).", "single points in PBEsol, RPBE, optB86b-vdW, in our DFT code, 2 runs (108 to 109 atoms): 114 to 459 s each on 8 vCPUs (AMD EPYC).", "relaxations of a reference crystal or molecule in each functional, in our DFT code, 8 runs (1 to 8 atoms): 4 to 23 s each on 8 vCPUs (AMD EPYC).", "a search for forms and paths with the learned potential PET-OMat-S 1.0, which only proposes structures (109 atoms): 1,208 s on 8 vCPUs (Intel Xeon).", "a stretch of the search for the lowest path, which is many r²SCAN relaxations and elastic bands, in our DFT code, 3 runs (109 atoms): 218 to 2,848 s each on 16 vCPUs (AMD EPYC, Intel Xeon)."]}